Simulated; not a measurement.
{"title": "Ordered monolayers of R–COOH (R = 11-hydroxyundecyl) on bare Ni(111)", "method": "Plane-wave PAW DFT in VASP 6.6.1, at 0 K with no vibrations. rev-vdW-DF2 relaxed the structures, and r²SCAN+rVV10, optB88-vdW and BEEF-vdW are single points on those. The three vdW-DFs use VASP's recommended PAW datasets at 500 eV, and r²SCAN+rVV10 harder ones at 600 eV. The single points have real-space projectors, a dipole correction and on a metal a finer mesh of k-points than the relaxations. Smearing is Gaussian, of 0.15 eV on a metal and otherwise 0.03, and energies are extrapolated to none. At each density, rigid molecules with extended chains were packed from random starts, the learned potential PET-MAD-S with D3 relaxed and varied the best of those, and DFT relaxed the lowest few. The free molecule is the lowest of up to four conformers, with its chain extended. The face is a ferromagnet, with collinear spins.", "known_errors": "This kind of calculation missed our marks against measured monolayers, each of which was compared at its measured density, or else at the one with the lowest energy per molecule. For 33 layers the change of work function was off by 0.5 to 0.6 eV (69 to 87%, by the functional), mostly too negative, which is about as poor as guessing one value. Only 8 of those were measured from a clean face, and there rev-vdW-DF2 was off by 0.4 eV (56%). The tilts of 22 were off by 23° (109%), mostly too large. The thicknesses of 13 were off by 18%, and the densities of 18 by 19%, both mostly too small. The energies are unchecked. A second, harder search of 55 random layers found a packing over 0.1 eV lower for 3 of them, by up to 0.3 eV (16%). It moved their changes of work function, which depend strongly on the packing, by about 0.14 eV (12%) on average, and by up to 1.6 eV. Finer k-points moved 16 layers' energies by at most 0.02 eV (0.3% on average). The layer is a perfect crystal with at most three molecules in its cell, on a flat face. So small a cell can space the heads unevenly, which overstates a layer's crowding. A real layer has disordered chains, domains and pinholes, and may rebuild the face, as thiolates do on Cu, Ag and Au by binding adatoms. The search started from the stated form of the head, with acidic protons free to move, so another form may be lower. No barrier to forming the layer, or to its falling apart, was calculated. The energies leave out the entropy that a gas loses on binding, and any solvent, so they don't by themselves say which density forms. ", "face": {"name": "bare Ni(111)", "made": "The slab was cut from the bulk crystal, with 4 atomic layers. The lowest 2 are held at the bulk's places. It keeps the lattice constants of r²SCAN+rVV10, and was relaxed again in each layer's own cell."}, "molecule": {"formula": "C₁₂H₂₄O₃", "smiles": "OC(=O)CCCCCCCCCCCO", "R": "11-hydroxyundecyl"}, "equation": "R–COOH → RCOO* + ½ H₂", "notation": "* marks what is on the face, and a negative energy is downhill from the clean face and the gas. A tilt is from the face's normal, and the thickness runs from the clean face's highest atom to each molecule's highest, both other than H, and is averaged over the cell's molecules. The change of work function is that of the vacuum level over the face, against that under the slab. The change of moment is the whole cell's spin less the clean slab's, and is uncertain by about 0.2 μB, a third of a thiolate's.", "layers": [{"molecules_per_nm²": 5.5, "area_per_molecule_Å²": 18.2, "molecules_in_the_cell": 2, "k_points": "5×10, and 4×7 in r²SCAN+rVV10", "energy_of_the_equation_per_molecule_eV": {"rev-vdW-DF2": -1.76, "r²SCAN+rVV10": -2.13, "optB88-vdW": -2.3, "BEEF-vdW": -1.18}, "energy_per_area_in_rev-vdW-DF2_eV_per_nm²": -9.7, "change_of_work_function_eV": {"rev-vdW-DF2": -1.7, "r²SCAN+rVV10": -1.56, "optB88-vdW": -1.63, "BEEF-vdW": -1.46}, "change_of_moment_per_molecule_μB": {"rev-vdW-DF2": 0.2, "r²SCAN+rVV10": 0.0, "optB88-vdW": 0.1, "BEEF-vdW": 0.2}, "work_function_of_the_clean_slab_eV": {"rev-vdW-DF2": 5.37, "r²SCAN+rVV10": 5.02, "optB88-vdW": 5.39, "BEEF-vdW": 5.28}, "tilt_of_each_tail_degrees": [23, 25], "thickness_Å": 16.4, "gauche_bonds_within_the_cell's_tails": 0, "each_molecule's_bonds_to_the_face_Å": ["O–Ni 1.93, O–Ni 1.96", "O–Ni 1.95, O–Ni 1.96"], "packings_relaxed_with_the_potential": 80, "DFT's_other_packings_above_it_eV_per_molecule": [0.0, 0.02]}, {"molecules_per_nm²": 4.81, "area_per_molecule_Å²": 20.8, "molecules_in_the_cell": 1, "k_points": "8×10, and 6×7 in r²SCAN+rVV10", "energy_of_the_equation_per_molecule_eV": {"rev-vdW-DF2": -1.79, "r²SCAN+rVV10": -2.13, "optB88-vdW": -2.32, "BEEF-vdW": -1.32}, "energy_per_area_in_rev-vdW-DF2_eV_per_nm²": -8.6, "change_of_work_function_eV": {"rev-vdW-DF2": -2.23, "r²SCAN+rVV10": -2.11, "optB88-vdW": -2.16, "BEEF-vdW": -2.0}, "change_of_moment_per_molecule_μB": {"rev-vdW-DF2": 0.2, "r²SCAN+rVV10": 0.0, "optB88-vdW": 0.2, "BEEF-vdW": 0.2}, "work_function_of_the_clean_slab_eV": {"rev-vdW-DF2": 5.36, "r²SCAN+rVV10": 5.02, "optB88-vdW": 5.39, "BEEF-vdW": 5.28}, "tilt_of_each_tail_degrees": [36], "thickness_Å": 14.9, "gauche_bonds_within_the_cell's_tails": 0, "each_molecule's_bonds_to_the_face_Å": ["O–Ni 1.93, O–Ni 1.95"], "packings_relaxed_with_the_potential": 76, "DFT's_other_packings_above_it_eV_per_molecule": [0.05, 0.06]}, {"molecules_per_nm²": 3.85, "area_per_molecule_Å²": 26.0, "molecules_in_the_cell": 1, "k_points": "7×10, and 5×8 in r²SCAN+rVV10", "energy_of_the_equation_per_molecule_eV": {"rev-vdW-DF2": -1.81, "r²SCAN+rVV10": -2.15, "optB88-vdW": -2.31, "BEEF-vdW": -1.44}, "energy_per_area_in_rev-vdW-DF2_eV_per_nm²": -7.0, "change_of_work_function_eV": {"rev-vdW-DF2": -0.82, "r²SCAN+rVV10": -0.72, "optB88-vdW": -0.76, "BEEF-vdW": -0.65}, "change_of_moment_per_molecule_μB": {"rev-vdW-DF2": 0.1, "r²SCAN+rVV10": 0.2, "optB88-vdW": 0.1, "BEEF-vdW": 0.1}, "work_function_of_the_clean_slab_eV": {"rev-vdW-DF2": 5.37, "r²SCAN+rVV10": 5.0, "optB88-vdW": 5.39, "BEEF-vdW": 5.28}, "tilt_of_each_tail_degrees": [47], "thickness_Å": 12.9, "gauche_bonds_within_the_cell's_tails": 0, "each_molecule's_bonds_to_the_face_Å": ["O–Ni 1.94, O–Ni 1.94"], "packings_relaxed_with_the_potential": 78, "DFT's_other_packings_above_it_eV_per_molecule": [0.0, 0.05]}], "between_the_densities": {"molecules_per_nm²_with_the_lowest_energy_per_molecule": {"rev-vdW-DF2": 3.85, "r²SCAN+rVV10": 3.85, "optB88-vdW": 4.81, "BEEF-vdW": 3.85}, "one_density_is_within_0.05_eV_of_the_lowest_in_every_method": true, "energy_of_each_added_molecule_eV": {"from 3.85 to 4.81 per nm²": {"rev-vdW-DF2": -1.7, "r²SCAN+rVV10": -2.0, "optB88-vdW": -2.4, "BEEF-vdW": -0.8}, "from 4.81 to 5.50 per nm²": {"rev-vdW-DF2": -1.5, "r²SCAN+rVV10": -2.2, "optB88-vdW": -2.2, "BEEF-vdW": -0.2}}, "note": "An added molecule's energy is a small difference between two layers, which magnifies their errors several times."}, "structure_of_one_layer": {"molecules_per_nm²": 4.81, "cell_Å": [[-4.901, 0.0, 0.0], [0.0, -4.244, 0.0], [0.0, 0.0, 42.0]], "atoms_Å": ["Ni -2.45 -2.83 1.00 held", "Ni -1.23 -3.54 3.00 held", "Ni -4.89 0.01 5.03", "Ni -3.65 -0.71 7.10", "Ni 0.00 -2.83 1.00 held", "Ni -3.68 -3.54 3.00 held", "Ni -2.46 -0.01 5.00", "Ni -1.22 -0.72 6.95", "Ni -1.23 -0.71 1.00 held", "Ni 0.00 -1.41 3.00 held", "Ni -3.69 -2.11 5.05", "Ni -2.44 -2.84 6.96", "Ni -3.68 -0.71 1.00 held", "Ni -2.45 -1.41 3.00 held", "Ni -1.22 -2.14 5.01", "Ni -4.92 -2.84 7.14", "O -5.02 -3.06 9.08", "C -4.27 -3.93 9.64", "O -3.52 -4.76 9.02", "C -4.28 -4.03 11.15", "C -5.64 -4.48 11.70", "C -5.53 -4.89 13.17", "C -6.83 -5.33 13.82", "C -6.65 -5.85 15.25", "C -7.95 -6.27 15.93", "C -7.75 -6.83 17.34", "C -9.05 -7.23 18.03", "C -8.86 -7.83 19.42", "C -10.18 -8.21 20.08", "C -10.01 -8.87 21.43", "O -11.32 -9.23 21.92", "H -3.51 -4.75 11.44", "H -4.02 -3.04 11.57", "H -6.01 -5.34 11.10", "H -6.38 -3.67 11.57", "H -5.10 -4.05 13.76", "H -4.79 -5.71 13.26", "H -7.29 -6.13 13.21", "H -7.56 -4.50 13.82", "H -6.15 -5.07 15.86", "H -5.95 -6.70 15.24", "H -8.45 -7.03 15.31", "H -8.64 -5.41 15.98", "H -7.21 -6.09 17.96", "H -7.08 -7.71 17.29", "H -9.59 -7.95 17.39", "H -9.71 -6.34 18.10", "H -8.21 -8.72 19.35", "H -8.31 -7.11 20.06", "H -10.74 -8.91 19.42", "H -10.83 -7.32 20.20", "H -9.37 -9.77 21.34", "H -9.50 -8.18 22.14", "H -11.21 -9.87 22.65"]}, "run_times": ["rev-vdW-DF2 relaxation of a molecule in VASP, with the learned potential PET-MAD-S choosing the steps, 3 runs (39 atoms): 444 to 536 s each on 32 vCPUs (AMD EPYC).", "single points of a molecule in VASP, in rev-vdW-DF2, optB88-vdW, BEEF-vdW (39 atoms): 585 s on 32 vCPUs (AMD EPYC).", "single points of a molecule in VASP, in r²SCAN+rVV10 (39 atoms): 527 s on 32 vCPUs (AMD EPYC).", "rev-vdW-DF2 relaxation of a molecule in VASP, with the learned potential PET-MAD-S choosing the steps (2 atoms): 160 s on 8 vCPUs (AMD EPYC).", "single points of a molecule in VASP, in rev-vdW-DF2, optB88-vdW, BEEF-vdW (2 atoms): 206 s on 8 vCPUs (AMD EPYC).", "single points of a molecule in VASP, in r²SCAN+rVV10 (2 atoms): 183 s on 8 vCPUs (AMD EPYC).", "search over packings with the learned potential PET-MAD-S and D3 (104 atoms): 751 s on 32 vCPUs (AMD EPYC).", "rev-vdW-DF2 relaxation in VASP, with the learned potential PET-MAD-S choosing the steps, 11 runs (54 to 104 atoms): 5,430 to 32,566 s each on 32 vCPUs (AMD EPYC, Intel Xeon).", "rev-vdW-DF2 relaxation in VASP, with the learned potential PET-MAD-S choosing the steps, 7 runs (16 to 28 atoms): 1,136 to 5,487 s each on 16 vCPUs (AMD EPYC).", "single points in VASP, in rev-vdW-DF2, optB88-vdW, BEEF-vdW, with spin, 8 runs (16 to 104 atoms): 2,346 to 8,545 s each on 32 vCPUs (AMD EPYC, Intel Xeon).", "single points in VASP, in r²SCAN+rVV10, with spin, 6 runs (16 to 104 atoms): 3,014 to 22,306 s each on 32 vCPUs (AMD EPYC).", "search over packings with the learned potential PET-MAD-S and D3, 2 runs (54 to 58 atoms): 268 to 274 s each on 16 vCPUs (AMD EPYC)."]}